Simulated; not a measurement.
{"formula": "Rb2HfSeS2", "space_group": "Cmcm", "property": "Bader charges", "method": {"name": "r²SCAN+rVV10, with Bader's analysis of the density", "program": "our DFT code", "known_error": "In our tests on over 100 crystals, our DFT code's and VASP's mean charges of an element differed by 0.01 e in the median, and by about 0.3 e at most, in perchlorates, where our DFT code's match a calculation with all the electrons."}, "notes": ["A Bader charge is not an oxidation state: in a salt it's usually smaller, and in an alloy it also counts how the atoms share the space.", "Our own script averages the atoms' charges, and gives any maximum of the density on a bond between two like atoms of a non-metal or metalloid to those atoms.", "The values leave out spin–orbit coupling.", "The remaining notes are on the crystal's structure and ground state.", "The gap in r²SCAN+rVV10 is typically 20 to 30% too narrow, by our tests."], "values": {"mean_charges_e": {"Rb": 0.82, "Hf": 2.12, "Se": -1.22, "S": -1.27}, "mean_basin_volumes_Å3": {"Rb": 29.0, "Hf": 13.9, "Se": 47.4, "S": 32.8}}, "structure": {"cell": {"a": 12.067, "b": 9.064, "c": 6.763}, "sites": [["Rb", "8g", 0.1593, 0.1705, 0.25], ["Hf", "4c", 0, 0.5795, 0.25], ["Se", "4c", 0, 0.8516, 0.25], ["S", "8e", 0.3595, 0, 0]], "relaxed_in": "r²SCAN+rVV10", "starting_structure": "a guess, made by putting other elements into another crystal's structure, and relaxing or resizing it with learned potentials"}, "ground_state": {"method": "r²SCAN+rVV10", "program": "our DFT code", "energy_above_hull_meV_per_atom": 0, "magnetic_order": "none"}, "notes_on_the_results": {"notes": ["The remaining notes are on the crystal's structure and ground state.", "The crystal's relaxation began in space group C2/c with 12 atoms in the primitive cell, and ended within 0.03 Å of the higher symmetry of space group Cmcm."]}, "run_times": {"this_property": ["Our DFT code, r²SCAN+rVV10 single point with Bader charges (12 atoms, 96 k-points): 54 s on 4 vCPUs (Intel Xeon)."]}}